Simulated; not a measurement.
{"series": "Pairs of Mg on a site of Hf with a defect on a site of Hf in monoclinic HfO2, at the charge -3", "what_changes": "the partner", "about": "These values are gathered from the members' own records, and the series may have further members that aren't given here. A pair of members is compared in the methods that have both. The methods disagree on it if two put it in opposite orders, each by more than any stated margin, and it's otherwise too close to tell if one is within that margin. Signs are counted likewise. A percentage is null where the mean size is within the margin. Agreement between methods doesn't show that they're right.", "quantities": [{"quantity": "the relaxation volume with the Fermi level tied to the valence band's edge, in Å³", "methods_and_checks": ["Plane-wave PAW DFT, from supercells' stresses, with each method on its own lattice. Against measurements, and as a share of their mean size, HSE06 missed the volumes of 12 dopants in Si, Ge, GaAs and diamond by 20% on average, the pressure shifts of 16 levels in Si, Ge, GaAs and InP by 19%, and the traceless dipoles of 6 defects in Si and diamond by 26%, with every clear sign right. Most of those levels' shifts are largely the band's own. No other host was checked, and so no oxide or nitride."], "members": [{"member": "In on a site of Hf", "note": "In the search this pair lay above its separated parts at every Fermi level, so it isn't bound, and would last only while they can't move.", "HSE06": 6.1, "DD-r²SCAN": 8.2, "r²SCAN": 8.0}, {"member": "Nb on a site of Hf", "note": "In the search this pair lay above its separated parts at every Fermi level, so it isn't bound, and would last only while they can't move.", "HSE06": 4.5, "DD-r²SCAN": 7.6, "r²SCAN": 6.7}, {"member": "Sc on a site of Hf", "note": "In the search this pair lay above its separated parts at every Fermi level, so it isn't bound, and would last only while they can't move.", "HSE06": 3.1, "DD-r²SCAN": 5.5, "r²SCAN": 4.9}, {"member": "Ta on a site of Hf", "note": "In the search this pair lay above its separated parts at every Fermi level, so it isn't bound, and would last only while they can't move.", "HSE06": 3.8, "DD-r²SCAN": 7.1, "r²SCAN": 5.9}, {"member": "Ti on a site of Hf", "note": "In the search this pair lay above its separated parts at every Fermi level, so it isn't bound, and would last only while they can't move.", "HSE06": 1.6, "DD-r²SCAN": 4.0, "r²SCAN": 3.3}, {"member": "Y on a site of Hf", "note": "In the search this pair lay above its separated parts at every Fermi level, so it isn't bound, and would last only while they can't move.", "HSE06": 9.6, "DD-r²SCAN": 12.0, "r²SCAN": 11.5}], "agreement": {"margin": 0.7, "all methods": {"on_each_member's_sign": {"agree": 6, "disagree": 0}, "on_each_pair's_order": {"agree": 12, "disagree": 0, "too_close_to_tell": 3}}, "DD-r²SCAN against HSE06": {"on_each_member's_sign": {"agree": 6, "disagree": 0}, "on_each_pair's_order": {"agree": 12, "disagree": 0, "too_close_to_tell": 3}, "mean_difference": 2.62, "mean_absolute_difference_as_percent_of_the_mean_size": 54.7, "mean_absolute_difference_in_changes_between_members_as_percent_of_their_mean_size": 16.3}, "r²SCAN against HSE06": {"on_each_member's_sign": {"agree": 6, "disagree": 0}, "on_each_pair's_order": {"agree": 13, "disagree": 0, "too_close_to_tell": 2}, "mean_difference": 1.93, "mean_absolute_difference_as_percent_of_the_mean_size": 40.4, "mean_absolute_difference_in_changes_between_members_as_percent_of_their_mean_size": 6.8}}}]}